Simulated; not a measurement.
{"material": "C2/m ZnV₂O₆(10-1) on P2₁/c La₂SiO₅(010)", "family": "junctions of semiconductors and insulators", "design": {"substrate": "La2SiO5", "film": "ZnV2O6", "fit": 1}, "method": "One abrupt interface between two stoichiometric slabs in vacuum, at 0 K, with the film strained to the substrate. Indices are on the axes of each space group's standard setting. Each crystal was relaxed beforehand in r²SCAN+rVV10 in VASP. The learned potential PET-MAD ranked its faces and endings, and with D3 chose the arrangement, and but for magnetic metals and some other magnets set the film's thinning and inner displacements and each slab's far face, which DFT holds as they are. r²SCAN+rVV10 in our DFT code (PAW, 480 eV, dipole correction) relaxed up to 6 Å on each side of the interface, and the same atoms of each slab alone, for up to three pairs of endings. The values are those of the pair with the highest work of separation less the cost of its two cuts, which is the potential's less what the bare slabs gain in DFT. Band edges are those of the unstrained bulk crystals in HSE06, plus any spin–orbit shift from r²SCAN in VASP, lined up by the atoms' potentials in each slab's middle, and followed to the interface along any field there.", "check_against_measurements": {"summary": "The valence offsets were compared with published measurements on 103 pairs, whatever face was measured, and the conduction offsets on 40, many of them derived from measured gaps. They were 0.91 and 0.93 eV off (root mean square). Half of the valence offsets were within 0.38 eV, but 19 missed by over 1 eV, and the worst by 3.9 eV. Sorted afterwards, those with a face that is said to be made neutral by a partly filled plane, or with a warning of a field, did no better than predicting no change, and those with a gap of over 6 eV were about 1.2 eV off. The work and the dipole are unchecked. About a fifth of the library was added after this comparison: most of its magnets, ordered alloys and semimetals, every crystal of over 24 atoms, and those with Pr, Nd or a noble gas.", "properties": {"valence offset": {"bar": "missed, with a mean error in a change of 0.92 eV, against a bar of 0.35 and 1.76 for predicting no change", "least_change_taken_as_resolved": "0.95 eV"}, "conduction offset": {"bar": "missed, with a mean error in a change of 0.70 eV, against a bar of 0.35 and 1.42 for predicting no change", "least_change_taken_as_resolved": "0.95 eV"}}}, "known_limit": "Our DFT code often warns that a k-mesh, which is shifted off Γ, lacks the crystal's symmetry. For 107 bulk crystals with that warning, the HSE06 gaps were within 0.1 eV of VASP's. Its effect on the slabs is untested.", "warnings": ["Only those faces of La₂SiO₅ that have small cells were tried, so it may have one of lower energy.", "Nothing tests how far the two crystals would react in time, or whether this interface could be grown. Other faces, endings or oxygen contents can give very different values."], "substrate": {"formula": "La2SiO5", "space_group": "P2_1/c", "lattice_lengths_A": [9.279, 7.502, 7.012], "face": "(010)", "cells_in_the_ending": 1, "outer_planes_before_relaxing": "O, La₂O₂ at 0.8 Å, SiO at 1.3 Å, O at 1.6 Å", "on_the_relaxed_bare_face": "each element's outermost atom lies at a depth of 0.0 Å for O, 0.9 Å for La and 1.2 Å for Si", "hse06_gap_eV": 6.24, "r2scan_rvv10_gap_without_spin_orbit_coupling_eV": 5.07, "spin_orbit_coupling_included": true, "bare_ionisation_energy_eV": 6.88, "bare_electron_affinity_eV": 0.64}, "film": {"formula": "ZnV2O6", "space_group": "C2/m", "lattice_lengths_A": [9.21, 3.495, 6.505], "face": "(10-1)", "cells_in_the_ending": 1, "outer_planes_before_relaxing": "O, O at 0.4 Å, VO at 0.9 Å, ZnV at 1.3 Å", "on_the_relaxed_bare_face": "each element's outermost atom lies at a depth of 0.0 Å for O, 0.7 Å for V and 1.2 Å for Zn", "note": "The lattice lengths are the unstrained crystal's, and the bare levels the strained film's.", "hse06_gap_eV": 3.58, "r2scan_rvv10_gap_without_spin_orbit_coupling_eV": 2.41, "spin_orbit_coupling_included": true, "bare_ionisation_energy_eV": 8.59, "bare_electron_affinity_eV": 5.01}, "fit": "2 cells of ZnV₂O₆(10-1) on 1 of La₂SiO₅(010), with [010] along [001], in 61.7 Å² and 188 atoms; the film is strained by +2.4% and −4.1% in the plane and +0.8% along its normal", "values": {"valence_offset_eV": -1.11, "conduction_offset_eV": -3.77, "work_of_separation_J_per_m2": 0.88, "shortest_distance_across_A": 1.85, "interface_dipole_eV": 0.6, "alignment": "staggered (type II), with the lower conduction edge in ZnV₂O₆ and the higher valence edge in La₂SiO₅"}, "standard_errors": {}, "definitions": {"valence_offset_eV": "The film's valence edge less the substrate's.", "conduction_offset_eV": "The film's conduction edge less the substrate's.", "work_of_separation_J_per_m2": "The energy to part the interface into two relaxed slabs, with the film still strained.", "shortest_distance_across_A": "The shortest distance between an atom of the substrate and one of the film.", "interface_dipole_eV": "How far joining raises the film's levels against the substrate's, from where a common vacuum level puts them."}, "search": ["the learned potential PET-MAD, with D3's dispersion, relaxed 32 placings, and has a work of separation of 1.02 J/m² for this one", "La₂SiO₅ ends, before relaxing and in one cell of its face, in O, La₂O₂ at 0.8 Å, SiO at 1.3 Å, O at 1.6 Å", "ZnV₂O₆ ends, before relaxing and in one cell of its face, in O, O at 0.4 Å, VO at 0.9 Å, ZnV at 1.3 Å"], "other_endings": [], "bonding": "shortest distance across 1.85 Å (V–O, the film's atom first); contacts within 1.17 times their covalent radii and 0.7 Å of both atoms' shortest: V–O 1.6 per nm² at 1.85 Å, O–La 8.1 per nm² at 2.67–3.03 Å", "structure": {"cell_A": [[7.012, 0.0, 0.0], [-2.962, 8.794, 0.0], [0.0, 0.0, 50.4]], "symbols": "O La O O La Si O O O O Si La O O La O O La O O La Si O O O O Si La O O La O O La O O La Si O O O O Si La O O La O O La O O La Si O O O O Si La O O La O O La O O La Si O O O O Si La O O La O O O O V Zn V O O O O O O V Zn V O O O O O O V Zn V O O O O O O V Zn V O O O O O O V Zn V O O O O O O V Zn V O O O O O O V Zn V O O O O O O V Zn V O O O O O O V Zn V O O O O O O V Zn V O O O O O O V Zn V O O O O O O V Zn V O O O", "substrate_atoms": 80, "positions_from_the_learned_potential_A": [[-0.28, 3.74, 6.52], [0.92, 5.48, 7.56], [-0.18, 1.08, 7.3], [1.03, 7.81, 7.31], [-1.1, 8.63, 7.36], [-0.38, 2.65, 7.67], [-1.25, 6.3, 7.75], [3.27, 5.42, 8.1], [0.81, 3.13, 8.73], [5.29, 2.62, 8.67], [4.55, 6.11, 8.82], [5.16, 0.14, 8.99], [2.8, 0.94, 9.12], [4.35, 7.7, 9.23], [3.1, 3.39, 9.51], [4.91, 5.21, 10.12], [1.33, 5.25, 10.15], [-0.47, 3.4, 10.88], [0.95, 7.77, 11.01], [6.35, 1.0, 11.04], [1.57, 0.08, 11.06], [1.12, 6.2, 11.43], [1.72, 2.57, 11.49], [4.19, 3.19, 11.75], [-0.13, 5.59, 12.29], [2.35, 6.22, 12.54], [2.91, 2.63, 12.6], [2.44, 8.69, 12.95], [-2.3, 7.8, 12.96], [3.11, 1.05, 13.0], [4.55, 5.37, 13.17], [2.68, 3.58, 13.87], [-0.83, 3.58, 13.91], [1.04, 5.37, 14.61], [6.62, 1.05, 14.77], [1.2, 7.8, 14.81], [-1.06, 8.69, 14.83], [-0.59, 2.63, 15.18], [-1.16, 6.22, 15.23], [3.38, 5.59, 15.48], [0.67, 3.2, 16.04], [5.21, 2.58, 16.29], [4.64, 6.17, 16.35], [5.11, 0.1, 16.7], [2.85, 0.99, 16.71], [-2.57, 7.74, 16.76], [3.01, 3.42, 16.92], [4.88, 5.21, 17.62], [1.37, 5.21, 17.66], [-0.5, 3.42, 18.36], [0.94, 7.74, 18.52], [6.35, 0.99, 18.56], [1.61, 0.1, 18.58], [1.13, 6.17, 18.93], [1.7, 2.58, 18.98], [4.18, 3.2, 19.23], [-0.16, 5.64, 19.75], [2.35, 6.21, 20.02], [2.92, 2.59, 20.1], [2.48, 8.72, 20.53], [-2.31, 7.77, 20.44], [3.11, 1.02, 20.5], [4.53, 5.36, 20.65], [2.69, 3.57, 21.33], [-0.7, 3.53, 21.15], [1.01, 5.37, 22.01], [-0.2, 1.1, 22.26], [1.31, 7.83, 22.41], [-1.05, 8.64, 22.49], [-0.53, 2.69, 22.53], [-1.24, 6.15, 22.72], [3.26, 5.51, 22.94], [0.68, 3.4, 23.37], [5.09, 2.56, 23.33], [4.51, 6.12, 23.79], [5.21, 0.31, 24.23], [3.0, 0.94, 24.16], [4.25, 7.66, 24.19], [2.98, 3.22, 24.21], [4.77, 5.03, 24.95], [3.41, 4.47, 43.88], [5.15, 2.56, 43.72], [3.2, 7.09, 43.36], [3.25, 2.63, 43.16], [2.24, 8.71, 42.72], [3.32, 5.61, 42.65], [3.47, 0.85, 42.97], [5.08, 5.45, 42.06], [3.21, 3.23, 41.63], [-1.74, 8.01, 40.91], [3.36, 5.97, 40.57], [1.32, 1.69, 40.02], [1.6, 5.82, 40.01], [3.21, 2.99, 39.71], [4.77, 0.13, 39.49], [5.06, 4.25, 39.46], [0.05, 8.76, 38.95], [-1.84, 6.72, 38.57], [3.15, 2.57, 37.82], [4.77, 0.52, 37.44], [3.26, 5.03, 36.96], [3.01, 0.37, 36.89], [-1.88, 6.32, 36.65], [3.22, 3.48, 36.4], [0.01, 7.61, 36.32], [4.97, 3.33, 35.85], [3.08, 1.28, 35.48], [1.61, 5.93, 34.72], [3.22, 3.88, 34.34], [-1.79, 8.39, 33.87], [1.46, 3.72, 33.8], [3.05, 0.88, 33.55], [-1.83, 6.84, 33.3], [4.93, 2.18, 33.22], [3.42, 6.69, 32.75], [5.04, 4.64, 32.38], [3.02, 0.49, 31.62], [-1.83, 7.27, 31.27], [3.12, 2.95, 30.67], [3.44, 7.06, 30.74], [4.92, 4.16, 30.36], [3.07, 1.35, 30.18], [3.48, 5.55, 30.09], [4.82, 1.22, 29.62], [-0.05, 8.04, 29.36], [1.47, 3.92, 28.65], [3.11, 1.69, 28.07], [1.24, 6.42, 27.44], [1.34, 1.58, 27.55], [-0.49, 7.37, 27.59], [4.95, 4.73, 26.83], [5.06, 0.1, 26.81], [2.9, 4.64, 26.44], [4.74, 2.55, 26.1], [-0.09, 4.47, 43.88], [1.65, 2.56, 43.72], [-0.3, 7.09, 43.36], [-0.25, 2.63, 43.16], [-1.26, 8.71, 42.72], [-0.19, 5.61, 42.65], [-0.03, 0.85, 42.97], [1.58, 5.45, 42.06], [-0.3, 3.23, 41.63], [1.77, 8.01, 40.91], [-0.15, 5.97, 40.57], [4.82, 1.69, 40.02], [-1.9, 5.82, 40.01], [-0.29, 2.99, 39.71], [1.26, 0.13, 39.49], [1.56, 4.25, 39.46], [3.55, 8.76, 38.95], [1.66, 6.72, 38.57], [-0.35, 2.57, 37.82], [1.26, 0.52, 37.44], [-0.24, 5.03, 36.96], [6.52, 0.37, 36.89], [1.63, 6.32, 36.65], [-0.29, 3.48, 36.4], [3.51, 7.61, 36.32], [1.46, 3.33, 35.85], [-0.43, 1.28, 35.48], [-1.9, 5.93, 34.72], [-0.28, 3.88, 34.34], [1.72, 8.39, 33.87], [4.97, 3.72, 33.8], [6.55, 0.88, 33.55], [1.68, 6.84, 33.3], [1.42, 2.18, 33.22], [-0.09, 6.69, 32.75], [1.53, 4.64, 32.38], [6.53, 0.49, 31.62], [1.68, 7.18, 31.22], [-0.46, 2.95, 30.66], [-0.09, 7.04, 30.74], [1.31, 4.08, 30.57], [6.55, 1.33, 30.17], [-0.22, 5.51, 30.13], [1.3, 1.27, 29.6], [3.5, 8.06, 29.35], [4.81, 3.83, 28.29], [-0.43, 1.81, 28.07], [4.77, 6.36, 27.39], [4.86, 1.67, 27.5], [3.02, 7.33, 27.62], [1.36, 4.65, 27.18], [1.39, 0.08, 26.88], [-0.35, 4.64, 26.58], [1.34, 2.69, 26.29]], "relaxed_positions_A": [[-0.28, 3.74, 6.52], [0.92, 5.48, 7.56], [-0.18, 1.08, 7.3], [1.03, 7.81, 7.31], [-1.1, 8.63, 7.36], [-0.38, 2.65, 7.67], [-1.25, 6.3, 7.75], [3.27, 5.42, 8.1], [0.81, 3.13, 8.73], [5.29, 2.62, 8.67], [4.55, 6.11, 8.82], [5.16, 0.14, 8.99], [2.8, 0.94, 9.12], [4.35, 7.7, 9.23], [3.1, 3.39, 9.51], [4.91, 5.21, 10.12], [1.33, 5.25, 10.15], [-0.47, 3.4, 10.88], [0.95, 7.77, 11.01], [6.35, 1.0, 11.04], [1.57, 0.08, 11.06], [1.12, 6.2, 11.43], [1.72, 2.57, 11.49], [4.19, 3.19, 11.75], [-0.13, 5.59, 12.29], [2.35, 6.22, 12.54], [2.91, 2.63, 12.6], [2.44, 8.69, 12.95], [-2.3, 7.8, 12.96], [3.11, 1.05, 13.0], [4.55, 5.37, 13.17], [2.68, 3.58, 13.87], [-0.83, 3.58, 13.91], [1.04, 5.37, 14.61], [6.62, 1.05, 14.77], [1.2, 7.8, 14.81], [-1.06, 8.69, 14.83], [-0.59, 2.63, 15.18], [-1.16, 6.22, 15.23], [3.38, 5.59, 15.48], [0.67, 3.2, 16.04], [5.21, 2.58, 16.29], [4.64, 6.17, 16.35], [5.11, 0.1, 16.7], [2.85, 0.99, 16.71], [-2.57, 7.74, 16.76], [3.01, 3.42, 16.92], [4.88, 5.21, 17.62], [1.37, 5.21, 17.66], [-0.5, 3.42, 18.36], [0.94, 7.74, 18.52], [6.35, 0.99, 18.56], [1.61, 0.1, 18.58], [1.13, 6.17, 18.93], [1.7, 2.58, 18.98], [4.18, 3.2, 19.23], [-0.16, 5.65, 19.77], [2.34, 6.22, 20.04], [2.92, 2.6, 20.1], [2.47, 8.72, 20.48], [-2.32, 7.78, 20.47], [3.1, 1.03, 20.53], [4.53, 5.36, 20.62], [2.7, 3.57, 21.36], [-0.71, 3.54, 21.18], [0.99, 5.37, 21.99], [-0.23, 1.09, 22.28], [1.28, 7.82, 22.43], [-1.07, 8.62, 22.46], [-0.54, 2.69, 22.55], [-1.27, 6.16, 22.75], [3.23, 5.5, 23.0], [0.67, 3.4, 23.4], [5.09, 2.56, 23.38], [4.49, 6.14, 23.81], [5.17, 0.29, 24.18], [2.97, 0.95, 24.17], [4.22, 7.65, 24.29], [2.96, 3.21, 24.15], [4.79, 5.04, 24.99], [3.42, 4.44, 43.88], [5.16, 2.53, 43.72], [3.21, 7.06, 43.36], [3.26, 2.6, 43.16], [2.25, 8.68, 42.73], [3.32, 5.58, 42.65], [3.48, 0.81, 42.97], [5.09, 5.42, 42.06], [3.22, 3.19, 41.63], [-1.73, 7.98, 40.91], [3.36, 5.93, 40.57], [1.32, 1.66, 40.02], [1.61, 5.78, 40.01], [3.22, 2.95, 39.71], [4.77, 0.09, 39.49], [5.07, 4.21, 39.46], [0.05, 8.73, 38.95], [-1.84, 6.69, 38.57], [3.16, 2.54, 37.82], [4.78, 0.49, 37.44], [3.27, 5.0, 36.97], [3.02, 0.33, 36.89], [-1.87, 6.29, 36.65], [3.23, 3.45, 36.4], [0.01, 7.58, 36.32], [4.97, 3.3, 35.85], [3.08, 1.25, 35.48], [1.61, 5.89, 34.72], [3.23, 3.85, 34.34], [-1.78, 8.36, 33.87], [1.47, 3.69, 33.8], [3.05, 0.85, 33.55], [-1.82, 6.81, 33.3], [4.93, 2.14, 33.22], [3.43, 6.65, 32.76], [5.04, 4.61, 32.38], [3.03, 0.46, 31.62], [-1.82, 7.24, 31.28], [3.14, 2.94, 30.71], [3.45, 7.05, 30.72], [4.96, 4.16, 30.3], [3.09, 1.36, 30.19], [3.5, 5.53, 30.1], [4.83, 1.21, 29.65], [-0.04, 8.02, 29.35], [1.51, 3.92, 28.68], [3.12, 1.69, 28.11], [1.27, 6.43, 27.43], [1.34, 1.59, 27.57], [-0.46, 7.38, 27.54], [4.98, 4.72, 26.8], [5.06, 0.14, 26.84], [2.9, 4.64, 26.45], [4.75, 2.59, 26.11], [-0.09, 4.44, 43.88], [1.65, 2.53, 43.72], [-0.3, 7.06, 43.36], [-0.25, 2.6, 43.16], [-1.26, 8.68, 42.73], [-0.18, 5.58, 42.65], [-0.03, 0.81, 42.97], [1.58, 5.42, 42.06], [-0.29, 3.19, 41.63], [1.77, 7.98, 40.91], [-0.14, 5.93, 40.57], [4.83, 1.66, 40.02], [-1.9, 5.78, 40.01], [-0.29, 2.95, 39.71], [1.27, 0.09, 39.49], [1.56, 4.21, 39.46], [3.56, 8.73, 38.95], [1.67, 6.69, 38.57], [-0.35, 2.54, 37.82], [1.27, 0.49, 37.44], [-0.24, 5.0, 36.97], [6.52, 0.33, 36.89], [1.64, 6.29, 36.65], [-0.28, 3.45, 36.4], [3.52, 7.58, 36.32], [1.47, 3.3, 35.85], [-0.42, 1.25, 35.48], [-1.89, 5.89, 34.72], [-0.28, 3.85, 34.34], [1.72, 8.36, 33.87], [4.98, 3.69, 33.8], [6.56, 0.85, 33.55], [1.68, 6.81, 33.3], [1.43, 2.14, 33.22], [-0.08, 6.65, 32.76], [1.54, 4.61, 32.38], [6.53, 0.46, 31.62], [1.68, 7.14, 31.23], [-0.45, 2.95, 30.7], [-0.09, 7.04, 30.72], [1.31, 4.09, 30.56], [6.56, 1.34, 30.18], [-0.24, 5.5, 30.13], [1.32, 1.27, 29.63], [3.51, 8.04, 29.33], [4.83, 3.79, 28.29], [-0.41, 1.8, 28.12], [4.8, 6.35, 27.39], [4.86, 1.72, 27.51], [3.08, 7.38, 27.53], [1.39, 4.67, 27.2], [1.4, 0.08, 26.9], [-0.32, 4.65, 26.59], [1.34, 2.7, 26.32]], "largest_force_eV_per_A": 0.015}, "run_times": ["structure search with the learned potential PET-MAD and D3 (188 atoms): 541 s on 16 vCPUs (AMD EPYC).", "r²SCAN+rVV10 potentials and edges of a bulk crystal in our DFT code, 2 runs (9 to 32 atoms): 8 to 19 s each on 16 vCPUs (AMD EPYC, Intel Xeon).", "HSE06 band edges of a bulk crystal in our DFT code (32 atoms): 12 s on 60 vCPUs (AMD EPYC).", "HSE06 band edges of a bulk crystal in our DFT code (9 atoms): 9 s on 16 vCPUs (AMD EPYC).", "r²SCAN+rVV10 relaxation of a slab in our DFT code, 3 runs (80 to 188 atoms): 71 to 1,365 s each on 16 vCPUs (AMD EPYC, Intel Xeon).", "r²SCAN+rVV10 single point of a slab in our DFT code, 3 runs (80 to 188 atoms): 65 to 503 s each on 16 vCPUs (AMD EPYC, Intel Xeon)."]}